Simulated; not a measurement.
{"series": "Competing phases: a (101) superlattice of rutile TiO₂ and another oxide, with 2 and 1 planes of cations in turn, stress-free", "what_changes": "that oxide", "about": "These values are gathered from the members' own records, and the series may have further members that aren't given here. A pair of members is compared in the methods that have both. The methods disagree on it if two put it in opposite orders, each by more than any stated margin, and it's otherwise too close to tell if one is within that margin. Signs are counted likewise. A percentage is null where the mean size is within the margin. Agreement between methods doesn't show that they're right.", "quantities": [{"quantity": "its energy over the compounds into which it could split, in meV per formula unit", "methods_and_checks": ["DFT in VASP at 0 K, in small ordered cells, from structures that the learned potential PET-MAD proposed. Each functional has its own relaxations, but for HSE06, which is on the r²SCAN+rVV10 structures. For such cells it has no check against measurements."], "members": [{"member": "GeO₂", "r²SCAN+rVV10": 67.3, "PBEsol": 60.8, "LDA": 67.8, "HSE06": 68.3}, {"member": "SnO₂", "r²SCAN+rVV10": 68.1, "PBEsol": 68.7, "LDA": 79.8, "HSE06": 64.2}], "agreement": {"margin": 1.5, "all methods": {"on_each_member's_sign": {"agree": 2, "disagree": 0}, "on_each_pair's_order": {"agree": 0, "disagree": 1}}, "PBEsol against r²SCAN+rVV10": {"on_each_member's_sign": {"agree": 2, "disagree": 0}, "on_each_pair's_order": {"agree": 0, "disagree": 0, "too_close_to_tell": 1}, "mean_difference": -2.95, "mean_absolute_difference_as_percent_of_the_mean_size": 5.2, "mean_absolute_difference_in_changes_between_members_as_percent_of_their_mean_size": null}, "LDA against r²SCAN+rVV10": {"on_each_member's_sign": {"agree": 2, "disagree": 0}, "on_each_pair's_order": {"agree": 0, "disagree": 0, "too_close_to_tell": 1}, "mean_difference": 6.1, "mean_absolute_difference_as_percent_of_the_mean_size": 9.0, "mean_absolute_difference_in_changes_between_members_as_percent_of_their_mean_size": null}, "HSE06 against r²SCAN+rVV10": {"on_each_member's_sign": {"agree": 2, "disagree": 0}, "on_each_pair's_order": {"agree": 0, "disagree": 0, "too_close_to_tell": 1}, "mean_difference": -1.45, "mean_absolute_difference_as_percent_of_the_mean_size": 3.6, "mean_absolute_difference_in_changes_between_members_as_percent_of_their_mean_size": null}}}]}